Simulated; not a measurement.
{"material": "Pm-3m LaZn(110) on F-43m HoAuSn(110)", "family": "metals on semiconductors and insulators", "design": {"substrate": "HoAuSn", "film": "LaZn", "fit": 1}, "method": "One abrupt interface between two stoichiometric slabs in vacuum, at 0 K, with the film strained to the substrate. Indices are on the axes of each space group's standard setting. Each crystal was relaxed beforehand in r²SCAN+rVV10 in VASP. The learned potential PET-MAD ranked its faces and endings, and with D3 chose the arrangement, and but for magnetic metals and some other magnets set the film's thinning and inner displacements and each slab's far face, which DFT holds as they are. r²SCAN+rVV10 in our DFT code (PAW, 480 eV, dipole correction) relaxed up to 6 Å on each side of the interface, and the same atoms of each slab alone, for up to three pairs of endings. The values are those of the pair with the highest work of separation less the cost of its two cuts, which is the potential's less what the bare slabs gain in DFT. Band edges are those of the unstrained bulk crystals in HSE06, plus any spin–orbit shift from r²SCAN in VASP, lined up by the atoms' potentials in each slab's middle, and followed to the interface along any field there.", "check_against_measurements": {"summary": "The barriers were compared with published measurements on 249 pairs, whatever face was measured and with a pair's two barriers related by its measured gap, and were 0.45 eV off for electrons and 0.53 for holes (root mean square), with the largest misses on wide gaps. Their differences between two substrates under one metal beat predicting none, though for electrons only narrowly without the gaps of over 5 eV, but those between two metals on one substrate didn't: they were 0.44 eV off against 0.38, though 70% of those measured at 0.2 eV or more had the right sign. The works were compared with those of 62 pairs, mostly from liquid drops on ceramics or glass and then raised by 28% (the median by which the solid metals' calculated surface energies exceed their liquids' measured surface tensions), and were 0.76 J/m² too high on average, most of all on nitrides, SiC and diamond, and their differences were worse than predicting none (1.04 against 0.54 J/m²). The dipole is unchecked. Where two metals' barriers were calculated to differ by 0.65 eV or more, the measured difference was typically a third of that, so a ranking of metals is the calculation's, and may not hold in real contacts. The 25 electron barriers that were calculated at 0.6 eV or less, with 1.5 eV or more for holes, were 0.5 eV too low on average. About a fifth of the library was added after this comparison: most of its magnets, ordered alloys and semimetals, every crystal of over 24 atoms, and those with Pr, Nd or a noble gas. Eleven electron barriers with those metals, seven of them Cr's, were then 0.77 eV off, or 0.43 without Cr on BN, which was 2.2 eV too low. Three more were stopped unfinished.", "properties": {"electron barrier": {"bar": "missed, with an error in a change of substrate of 0.63 eV, against a bar of 0.40 and 1.31 for predicting no change", "least_change_taken_as_resolved": "0.65 eV"}, "hole barrier": {"bar": "missed, with an error in a change of substrate of 0.80 eV, against a bar of 0.40 and 1.71 for predicting no change", "least_change_taken_as_resolved": "0.8 eV"}}, "failed": {"a barrier's change between two metals on one substrate": "an error of 0.44 eV, against a bar of 0.40 and 0.38 for predicting no change", "work of separation": "an error in a change of 1.04 J/m², against a bar of 0.45 and 0.54 for predicting no change"}}, "known_limit": "Against measurements of liquid metals on crystals with a gap, this method's works of separation did worse than predicting no change. They are those of ideal, clean faces, and can be many times the measured ones, above all on diamond, SiC and nitrides. Where our DFT code holds a lanthanide's 4f shell in the core, it uses pslibrary's PAW files with an added f projector. That projector was set by agreement with VASP, so a repeat in VASP isn't wholly independent.", "warnings": ["The 4f electrons of Ho are held in the core, as for a trivalent atom, by pslibrary's PAW files with an added f projector that was set by agreement with VASP.", "Nothing tests how far the two crystals would react in time, or whether this interface could be grown. Other faces, endings or oxygen contents can give very different values."], "caution": "Some of these results are doubtful; see the notes after them.", "substrate": {"formula": "HoAuSn", "space_group": "F-43m", "lattice_lengths_A": [6.638, 6.638, 6.638], "face": "(110)", "cells_in_the_ending": 1, "outer_planes_before_relaxing": "HoAuSn, HoAuSn at 2.3 Å", "on_the_relaxed_bare_face": "each element's outermost atom lies at a depth of 0.0 Å for Sn, 0.2 Å for Ho and 0.3 Å for Au", "hse06_gap_eV": 0.04, "r2scan_rvv10_gap_without_spin_orbit_coupling_eV": 0.12, "spin_orbit_coupling_included": true, "bare_ionisation_energy_eV": 3.94, "bare_electron_affinity_eV": 3.9}, "film": {"formula": "LaZn", "space_group": "Pm-3m", "lattice_lengths_A": [3.736, 3.736, 3.736], "face": "(110)", "cells_in_the_ending": 1, "outer_planes_before_relaxing": "LaZn, LaZn at 2.6 Å", "on_the_relaxed_bare_face": "each element's outermost atom lies at a depth of 0.0 Å for La and 0.1 Å for Zn", "note": "The lattice lengths are the unstrained crystal's, and the bare levels the strained film's.", "bare_work_function_eV": 3.15}, "fit": "3 cells of LaZn(110) on 2 of HoAuSn(110), with [1-11] along [001], in 62.3 Å² and 90 atoms; the film is strained by +2.6% and +2.6% in the plane and −2.2% along its normal", "values": {"electron_barrier_eV": 0.14, "hole_barrier_eV": -0.1, "work_of_separation_J_per_m2": 2.18, "shortest_distance_across_A": 2.6, "interface_dipole_eV": -0.89}, "standard_errors": {"electron_barrier_eV": 0.2, "hole_barrier_eV": 0.2, "interface_dipole_eV": 0.2}, "definitions": {"electron_barrier_eV": "The substrate's conduction edge less the Fermi level.", "hole_barrier_eV": "The Fermi level less the substrate's valence edge.", "work_of_separation_J_per_m2": "The energy to part the interface into two relaxed slabs, with the film still strained.", "shortest_distance_across_A": "The shortest distance between an atom of the substrate and one of the film.", "interface_dipole_eV": "How far joining raises the film's levels against the substrate's, from where a common vacuum level puts them.", "standard_errors": "Rough allowances for tied endings, a field in a slab, charge in r²SCAN's bands or a semimetal's gap on the k-mesh. They aren't statistical, and leave out the method's own error."}, "search": ["the learned potential PET-MAD, with D3's dispersion, relaxed 32 placings, and has a work of separation of 2.19 J/m² for this one", "HoAuSn ends, before relaxing and in one cell of its face, in HoAuSn, HoAuSn at 2.3 Å", "LaZn ends, before relaxing and in one cell of its face, in LaZn, LaZn at 2.6 Å", "the potential has no spin, and was given Y in place of Ho"], "other_endings": [], "bonding": "shortest distance across 2.60 Å (Zn–Au, the film's atom first); contacts within 1.17 times their covalent radii and 0.7 Å of both atoms' shortest: Zn–Au 3.2 per nm² at 2.60–2.80 Å, Zn–Sn 1.6 per nm² at 2.84 Å, Zn–Ho 4.8 per nm² at 2.98–3.23 Å, La–Au 1.6 per nm² at 3.05 Å, La–Sn 4.8 per nm² at 3.19–3.39 Å, La–Ho 3.2 per nm² at 3.34–3.51 Å", "structure": {"cell_A": [[0.0, 6.638, 0.0], [-9.387, 0.0, 0.0], [0.0, 0.0, 48.0]], "symbols": "Ho Au Sn Ho Au Sn Ho Au Sn Ho Au Sn Ho Au Sn Ho Au Sn Ho Au Sn Ho Au Sn Ho Au Sn Ho Au Sn Ho Au Sn Ho Au Sn Ho Au Sn Ho Au Sn Ho Au Sn Ho Au Sn Ho Au Sn Ho Au Sn Ho Au Sn Ho Au Sn La Zn La Zn La Zn La Zn La Zn La Zn La Zn La Zn La Zn La Zn La Zn La Zn La Zn La Zn La Zn", "substrate_atoms": 60, "positions_from_the_learned_potential_A": [[-2.35, 3.34, 7.18], [-4.69, 1.53, 7.15], [-2.35, 6.6, 6.97], [-4.69, 0.02, 9.5], [-2.35, 5.0, 9.53], [-4.69, 3.35, 9.5], [-2.35, 3.32, 11.89], [-4.69, 1.66, 11.89], [-2.35, 0.0, 11.89], [-4.69, 0.0, 14.23], [-2.35, 4.98, 14.23], [-4.69, 3.32, 14.23], [-2.35, 3.32, 16.58], [-4.69, 1.66, 16.58], [-2.35, 0.0, 16.58], [-4.69, 0.0, 18.93], [-2.35, 4.98, 18.93], [-4.69, 3.32, 18.93], [-2.35, 3.32, 21.28], [-4.69, 1.66, 21.28], [-2.35, 0.0, 21.28], [-4.69, 0.0, 23.62], [-2.35, 4.98, 23.62], [-4.69, 3.32, 23.62], [-2.36, 3.37, 26.04], [-4.69, 1.64, 25.96], [-2.36, 6.63, 26.02], [-4.83, 6.58, 28.36], [-2.31, 5.08, 28.54], [-4.63, 3.26, 28.3], [-7.04, 3.34, 7.18], [-0.0, 1.53, 7.15], [-7.04, 6.6, 6.97], [-9.39, 0.02, 9.5], [-7.04, 5.0, 9.53], [-0.0, 3.35, 9.5], [-7.04, 3.32, 11.89], [0.0, 1.66, 11.89], [-7.04, 0.0, 11.89], [0.0, 0.0, 14.23], [-7.04, 4.98, 14.23], [0.0, 3.32, 14.23], [-7.04, 3.32, 16.58], [0.0, 1.66, 16.58], [-7.04, 0.0, 16.58], [0.0, 0.0, 18.93], [-7.04, 4.98, 18.93], [0.0, 3.32, 18.93], [-7.04, 3.32, 21.28], [0.0, 1.66, 21.28], [-7.04, 0.0, 21.28], [0.0, 0.0, 23.62], [-7.04, 4.98, 23.62], [0.0, 3.32, 23.62], [-7.03, 3.36, 26.04], [-0.01, 1.7, 25.94], [-7.04, 6.63, 25.98], [-9.29, 0.02, 28.23], [-7.1, 4.88, 28.58], [-0.06, 3.21, 28.45], [-0.25, 5.58, 41.03], [-0.25, 2.25, 40.98], [-8.07, 1.15, 38.47], [-1.81, 0.05, 38.58], [-0.25, 5.57, 35.96], [-0.25, 2.25, 35.96], [-8.01, 1.34, 33.51], [-1.71, 0.23, 33.34], [-0.3, 5.08, 31.22], [-9.14, 1.62, 30.79], [-3.38, 1.15, 41.03], [-3.38, 4.46, 40.98], [-1.81, 3.36, 38.47], [-4.94, 2.26, 38.58], [-3.38, 1.15, 35.96], [-3.38, 4.46, 35.96], [-1.83, 3.45, 33.5], [-4.77, 2.62, 33.46], [-2.68, 1.71, 30.5], [-3.48, 4.87, 30.87], [-6.51, 3.36, 41.03], [-6.51, 0.04, 40.98], [-4.94, 5.57, 38.47], [-8.07, 4.47, 38.58], [-6.51, 3.36, 35.96], [-6.51, 0.04, 35.96], [-4.79, 6.04, 33.29], [-7.66, 4.75, 33.45], [-6.41, 3.11, 30.94], [-6.85, 6.48, 30.84]], "relaxed_positions_A": [[-2.35, 3.34, 7.18], [-4.69, 1.53, 7.15], [-2.35, 6.6, 6.97], [-4.69, 0.02, 9.5], [-2.35, 5.0, 9.53], [-4.69, 3.35, 9.5], [-2.35, 3.32, 11.89], [-4.69, 1.66, 11.89], [-2.35, 0.0, 11.89], [-4.69, 0.0, 14.23], [-2.35, 4.98, 14.23], [-4.69, 3.32, 14.23], [-2.35, 3.32, 16.58], [-4.69, 1.66, 16.58], [-2.35, 0.0, 16.58], [-4.69, 0.0, 18.93], [-2.35, 4.98, 18.93], [-4.69, 3.32, 18.93], [-2.35, 3.32, 21.28], [-4.69, 1.66, 21.28], [-2.35, 0.0, 21.28], [-4.69, 0.0, 23.62], [-2.35, 4.98, 23.62], [-4.69, 3.32, 23.62], [-2.35, 3.35, 26.01], [-4.7, 1.64, 25.94], [-2.37, 6.64, 25.99], [-4.81, 6.58, 28.36], [-2.33, 5.08, 28.43], [-4.64, 3.26, 28.26], [-7.04, 3.34, 7.18], [-0.0, 1.53, 7.15], [-7.04, 6.6, 6.97], [-9.39, 0.02, 9.5], [-7.04, 5.0, 9.53], [-0.0, 3.35, 9.5], [-7.04, 3.32, 11.89], [0.0, 1.66, 11.89], [-7.04, 0.0, 11.89], [0.0, 0.0, 14.23], [-7.04, 4.98, 14.23], [0.0, 3.32, 14.23], [-7.04, 3.32, 16.58], [0.0, 1.66, 16.58], [-7.04, 0.0, 16.58], [0.0, 0.0, 18.93], [-7.04, 4.98, 18.93], [0.0, 3.32, 18.93], [-7.04, 3.32, 21.28], [0.0, 1.66, 21.28], [-7.04, 0.0, 21.28], [0.0, 0.0, 23.62], [-7.04, 4.98, 23.62], [0.0, 3.32, 23.62], [-7.04, 3.34, 26.01], [-0.01, 1.68, 25.92], [-7.04, 6.63, 25.96], [-9.34, 0.03, 28.22], [-7.11, 4.94, 28.46], [-0.05, 3.24, 28.4], [-0.19, 5.64, 41.1], [-0.19, 2.31, 41.04], [-8.01, 1.21, 38.54], [-1.75, 0.11, 38.65], [-0.19, 5.63, 36.02], [-0.19, 2.31, 36.02], [-7.93, 1.35, 33.5], [-1.67, 0.3, 33.39], [-0.27, 5.11, 31.15], [-9.12, 1.63, 30.72], [-3.32, 1.21, 41.1], [-3.32, 4.52, 41.04], [-1.75, 3.42, 38.54], [-4.88, 2.32, 38.65], [-3.32, 1.21, 36.02], [-3.32, 4.53, 36.02], [-1.69, 3.6, 33.54], [-4.72, 2.63, 33.52], [-2.74, 1.69, 30.59], [-3.45, 4.93, 30.78], [-6.45, 3.42, 41.1], [-6.45, 0.1, 41.04], [-4.88, 5.63, 38.54], [-8.01, 4.53, 38.65], [-6.45, 3.42, 36.02], [-6.45, 0.1, 36.02], [-4.77, 5.99, 33.31], [-7.69, 4.76, 33.5], [-6.43, 3.24, 30.9], [-6.87, 6.56, 30.73]], "largest_force_eV_per_A": 0.069}, "notes_on_the_results": {"warnings": ["r²SCAN all but closes HoAuSn's gap, so its edges are less sure.", "The Fermi level has reached r²SCAN's own conduction band, whose carriers hold it back, so the barriers are less sure. The edges are read just behind the relaxed atoms.", "A negative barrier's size isn't reliable, since the edges were corrected after the charge had settled, and the k-mesh misses the band's extremum. It means that there is little or no barrier, and that the other is about the gap."]}, "run_times": ["structure search with the learned potential PET-MAD and D3 (90 atoms): 91 s on 16 vCPUs (Intel Xeon).", "r²SCAN+rVV10 potentials and edges of a bulk crystal in our DFT code (3 atoms): 5 s on 16 vCPUs (AMD EPYC).", "HSE06 band edges of a bulk crystal in our DFT code (3 atoms): 20 s on 16 vCPUs (AMD EPYC).", "r²SCAN+rVV10 relaxation of a slab in our DFT code, 3 runs (30 to 90 atoms): 44 to 663 s each on 16 vCPUs (AMD EPYC, Intel Xeon).", "r²SCAN+rVV10 single point of a slab in our DFT code, 3 runs (30 to 90 atoms): 34 to 503 s each on 16 vCPUs (AMD EPYC, Intel Xeon)."]}